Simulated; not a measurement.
{"material": "Pca2₁ Bi₂MoO₆(110) on Pm-3m CsPbCl₃(100)", "family": "junctions of semiconductors and insulators", "design": {"substrate": "CsPbCl3", "film": "Bi2MoO6", "fit": 1}, "method": "One abrupt interface between two stoichiometric slabs in vacuum, at 0 K, with the film strained to the substrate. Indices are on the axes of each space group's standard setting. Each crystal was relaxed beforehand in r²SCAN+rVV10 in VASP. The learned potential PET-MAD ranked its faces and endings, and with D3 chose the arrangement, and but for magnetic metals and some other magnets set the film's thinning and inner displacements and each slab's far face, which DFT holds as they are. r²SCAN+rVV10 in our DFT code (PAW, 480 eV, dipole correction) relaxed up to 6 Å on each side of the interface, and the same atoms of each slab alone, for up to three pairs of endings. The values are those of the pair with the highest work of separation less the cost of its two cuts, which is the potential's less what the bare slabs gain in DFT. Band edges are those of the unstrained bulk crystals in HSE06, plus any spin–orbit shift, lined up by the atoms' potentials in each slab's middle, and followed to the interface along any field there. The spin–orbit shifts of CsPbCl₃ and Bi₂MoO₆ are HSE06's own, on that build. They're how far the whole zone's edges move, against the mean potential, when the coupling is turned on.", "check_against_measurements": {"summary": "The valence offsets were compared with published measurements on 103 pairs, whatever face was measured, and the conduction offsets on 40, many of them derived from measured gaps. They were 0.91 and 0.93 eV off (root mean square). Half of the valence offsets were within 0.38 eV, but 19 missed by over 1 eV, and the worst by 3.9 eV. Sorted afterwards, those with a face that is said to be made neutral by a partly filled plane, or with a warning of a field, did no better than predicting no change, and those with a gap of over 6 eV were about 1.2 eV off. The work and the dipole are unchecked. About a fifth of the library was added after this comparison: most of its magnets, ordered alloys and semimetals, every crystal of over 24 atoms, and those with Pr, Nd or a noble gas.", "properties": {"valence offset": {"bar": "missed, with a mean error in a change of 0.92 eV, against a bar of 0.35 and 1.76 for predicting no change", "least_change_taken_as_resolved": "0.95 eV"}, "conduction offset": {"bar": "missed, with a mean error in a change of 0.70 eV, against a bar of 0.35 and 1.42 for predicting no change", "least_change_taken_as_resolved": "0.95 eV"}}}, "warnings": ["Only those faces of Bi₂MoO₆ that have small cells were tried, so it may have one of lower energy.", "Nothing tests how far the two crystals would react in time, or whether this interface could be grown. Other faces, endings or oxygen contents can give very different values."], "caution": "Some of these results are doubtful; see the notes after them.", "substrate": {"formula": "CsPbCl3", "space_group": "Pm-3m", "lattice_lengths_A": [5.625, 5.625, 5.625], "face": "(100)", "cells_in_the_ending": 1, "outer_planes_before_relaxing": "PbCl₂, CsCl at 2.8 Å", "on_the_relaxed_bare_face": "each element's outermost atom lies at a depth of 0.0 Å for Pb, 0.4 Å for Cl and 2.7 Å for Cs", "hse06_gap_eV": 1.34, "r2scan_rvv10_gap_without_spin_orbit_coupling_eV": 2.31, "spin_orbit_coupling_included": true, "bare_ionisation_energy_eV": 4.91, "bare_electron_affinity_eV": 3.57}, "film": {"formula": "Bi2MoO6", "space_group": "Pca2_1", "lattice_lengths_A": [5.474, 16.184, 5.473], "face": "(110)", "cells_in_the_ending": 1, "outer_planes_before_relaxing": "O₂, Bi₂O at 0.7 Å, Mo₂O₅ at 1.6 Å, O at 1.9 Å (the cut goes through a plane of Bi₂O₃, and leaves it partly filled, with O₂)", "on_the_relaxed_bare_face": "each element's outermost atom lies at a depth of 0.0 Å for O, 0.6 Å for Bi and 1.2 Å for Mo", "note": "The lattice lengths are the unstrained crystal's, and the bare levels the strained film's.", "hse06_gap_eV": 3.04, "r2scan_rvv10_gap_without_spin_orbit_coupling_eV": 2.25, "spin_orbit_coupling_included": true, "bare_ionisation_energy_eV": 7.16, "bare_electron_affinity_eV": 4.11}, "fit": "1 cell of Bi₂MoO₆(110) on 3 of CsPbCl₃(100), with [001] along [010], in 94.9 Å² and 204 atoms; the film is strained by +2.8% and −1.2% in the plane and +0.4% along its normal", "values": {"valence_offset_eV": -1.63, "conduction_offset_eV": 0.08, "work_of_separation_J_per_m2": 0.43, "shortest_distance_across_A": 2.48, "interface_dipole_eV": 0.62, "alignment": "between types I and II, as the two conduction edges are nearly level"}, "standard_errors": {"work_of_separation_J_per_m2": 0.01, "valence_offset_eV": 0.15, "conduction_offset_eV": 0.15, "interface_dipole_eV": 0.07, "shortest_distance_across_A": 0.13}, "definitions": {"valence_offset_eV": "The film's valence edge less the substrate's.", "conduction_offset_eV": "The film's conduction edge less the substrate's.", "work_of_separation_J_per_m2": "The energy to part the interface into two relaxed slabs, with the film still strained.", "shortest_distance_across_A": "The shortest distance between an atom of the substrate and one of the film.", "interface_dipole_eV": "How far joining raises the film's levels against the substrate's, from where a common vacuum level puts them.", "standard_errors": "Rough allowances for tied endings, a field in a slab, charge in r²SCAN's bands or a semimetal's gap on the k-mesh. They aren't statistical, and leave out the method's own error."}, "search": ["the learned potential PET-MAD, with D3's dispersion, relaxed 32 placings of 4 pairs of endings, and has a work of separation of 0.45 J/m² for this one", "CsPbCl₃ ends, before relaxing and in one cell of its face, in PbCl₂, CsCl at 2.8 Å", "Bi₂MoO₆ ends, before relaxing and in one cell of its face, in O₂, Bi₂O at 0.7 Å, Mo₂O₅ at 1.6 Å, O at 1.9 Å (the cut goes through a plane of Bi₂O₃, and leaves it partly filled, with O₂)"], "other_endings": ["in the same DFT with CsPbCl₃ ending in CsCl, PbCl₂ at 2.8 Å and Bi₂MoO₆ ending in Bi₂O₃, O₃ at 0.9 Å, Mo₂O₃ at 1.1 Å, Bi₂O₂ at 2.0 Å, which ranks 0.01 J/m² behind: valence offset −1.93 eV, conduction offset −0.23 eV, dipole +0.49 eV and work of separation 0.41 J/m², with a bare ionisation energy of 4.56 eV for CsPbCl₃, a bare ionisation energy of 6.98 eV for Bi₂MoO₆ and Bi–Cl nearest across (its joined cell's furthest atom, of Cl, moved 1.64 Å; less sure, for a field in a slab and a rearranged joined cell)", "in the same DFT with CsPbCl₃ ending in CsCl, PbCl₂ at 2.8 Å, which ranks 0.01 J/m² behind: valence offset −1.88 eV, conduction offset −0.17 eV, dipole +0.72 eV and work of separation 0.42 J/m², with a bare ionisation energy of 4.56 eV for CsPbCl₃ and Bi–Cl nearest across (its joined cell's furthest atom, of Cl, moved 1.53 Å; less sure, for a field in a slab and a rearranged joined cell)", "another pair of endings ties with the first, in this ranking or in the potential's alone, so its values could have come first"], "bonding": "shortest distance across 2.48 Å (O–Pb, the film's atom first); contacts within 1.17 times their covalent radii and 0.7 Å of both atoms' shortest: O–Pb 1.1 per nm² at 2.48 Å", "structure": {"cell_A": [[5.625, 0.0, 0.0], [0.0, 16.875, 0.0], [0.0, 0.0, 56.0]], "symbols": "Cs Cl Pb Cl Cl Cs Cl Pb Cl Cl Cs Cl Pb Cl Cl Cs Cl Pb Cl Cl Cs Cl Pb Cl Cl Cs Cl Pb Cl Cl Cs Cl Pb Cl Cl Cs Cl Pb Cl Cl Cs Cl Pb Cl Cl Cs Cl Pb Cl Cl Cs Cl Pb Cl Cl Cs Cl Pb Cl Cl O O Bi O Bi O O Mo Mo O O O O Bi O O Bi O O Bi O O Bi O O O O Mo Mo O O Bi O Bi O O O O Bi O Bi O O Mo Mo O O O O Bi O O Bi O O Bi O O Bi O O O O Mo Mo O O Bi O Bi O O O O Bi O Bi O O Mo Mo O O O O Bi O O Bi O O Bi O O Bi O O O O Mo Mo O O Bi O Bi O O O O Bi O Bi O O Mo Mo O O O O Bi O O Bi O O Bi O O Bi O O O O Mo Mo O O Bi O Bi O O", "substrate_atoms": 60, "positions_from_the_learned_potential_A": [[5.62, 16.87, 7.29], [2.78, 2.8, 6.75], [2.8, 2.81, 9.52], [5.62, 2.8, 9.65], [2.79, 0.0, 9.65], [0.0, 0.0, 12.44], [2.81, 2.81, 12.44], [2.81, 2.81, 15.25], [0.0, 2.81, 15.25], [2.81, 0.0, 15.25], [0.0, 0.0, 18.07], [2.81, 2.81, 18.07], [2.81, 2.81, 20.88], [0.0, 2.81, 20.88], [2.81, 0.0, 20.88], [0.02, 16.84, 23.44], [2.78, 3.3, 23.72], [2.76, 2.82, 26.4], [5.61, 2.69, 25.96], [2.85, 0.25, 25.42], [5.62, 5.62, 7.29], [2.78, 8.43, 6.75], [2.8, 8.44, 9.52], [5.62, 8.42, 9.65], [2.79, 5.63, 9.65], [0.0, 5.63, 12.44], [2.81, 8.44, 12.44], [2.81, 8.44, 15.25], [0.0, 8.44, 15.25], [2.81, 5.63, 15.25], [0.0, 5.63, 18.07], [2.81, 8.44, 18.07], [2.81, 8.44, 20.88], [0.0, 8.44, 20.88], [2.81, 5.63, 20.88], [0.15, 5.81, 23.78], [2.72, 8.59, 23.81], [2.72, 8.5, 26.89], [5.39, 9.28, 26.75], [3.25, 5.75, 26.17], [5.62, 11.25, 7.29], [2.78, 14.05, 6.75], [2.8, 14.07, 9.52], [5.62, 14.05, 9.65], [2.79, 11.25, 9.65], [0.0, 11.25, 12.44], [2.81, 14.06, 12.44], [2.81, 14.06, 15.25], [0.0, 14.06, 15.25], [2.81, 11.25, 15.25], [0.0, 11.25, 18.07], [2.81, 14.06, 18.07], [2.81, 14.06, 20.88], [0.0, 14.06, 20.88], [2.81, 11.25, 20.88], [5.62, 11.2, 23.64], [2.77, 13.54, 23.55], [2.78, 14.36, 26.22], [5.57, 14.06, 25.63], [2.51, 11.49, 26.69], [3.9, 8.54, 48.92], [4.37, 16.21, 49.25], [2.8, 2.42, 48.59], [1.01, 0.82, 48.71], [2.53, 10.94, 48.41], [0.43, 9.97, 47.87], [3.96, 12.51, 47.78], [5.28, 16.83, 47.95], [5.18, 8.34, 47.78], [1.43, 3.68, 47.64], [1.3, 12.51, 47.65], [4.06, 3.97, 47.71], [0.47, 6.95, 48.27], [2.59, 5.49, 46.97], [3.99, 1.12, 47.2], [0.05, 15.4, 46.96], [2.6, 14.11, 46.85], [4.26, 7.96, 46.25], [1.11, 0.87, 46.08], [5.34, 11.82, 46.28], [3.13, 10.37, 46.44], [1.38, 8.24, 46.04], [5.35, 3.38, 46.01], [3.08, 2.6, 45.26], [1.29, 5.04, 45.28], [4.06, 13.45, 45.26], [4.06, 5.11, 45.22], [2.53, 0.87, 45.07], [2.63, 9.06, 45.15], [1.28, 13.51, 45.15], [3.15, 16.04, 45.23], [5.28, 15.05, 44.42], [3.11, 7.67, 44.06], [5.3, 6.69, 44.17], [4.53, 9.94, 44.14], [4.58, 0.88, 43.96], [1.72, 10.05, 43.99], [1.78, 0.94, 43.47], [2.51, 4.26, 43.57], [0.31, 3.24, 43.45], [2.45, 12.78, 43.35], [0.21, 11.89, 42.73], [4.05, 14.35, 42.63], [5.4, 1.68, 42.61], [5.39, 10.11, 42.6], [1.31, 5.86, 42.61], [1.23, 14.39, 42.52], [4.13, 5.91, 42.5], [0.32, 8.37, 42.32], [2.52, 7.48, 41.77], [4.04, 2.31, 41.67], [0.23, 0.2, 41.62], [2.46, 16.0, 41.55], [4.04, 10.15, 41.46], [1.23, 2.54, 41.07], [5.26, 13.56, 40.97], [3.04, 12.49, 40.91], [1.23, 10.37, 40.86], [5.33, 5.2, 40.75], [3.14, 4.32, 40.21], [1.32, 6.78, 40.02], [4.04, 15.17, 40.01], [4.12, 6.82, 39.92], [2.58, 2.58, 39.93], [2.58, 11.01, 39.91], [1.24, 15.21, 39.9], [3.03, 0.8, 39.79], [5.27, 16.78, 39.18], [3.12, 9.45, 39.07], [5.32, 8.42, 38.96], [4.56, 11.66, 38.95], [4.56, 2.64, 38.77], [1.74, 11.78, 38.56], [1.75, 2.76, 38.37], [2.51, 5.99, 38.36], [0.31, 4.97, 38.25], [2.45, 14.52, 38.14], [0.21, 13.62, 37.53], [4.05, 16.08, 37.42], [5.4, 3.41, 37.41], [5.39, 11.84, 37.4], [1.31, 7.59, 37.41], [1.23, 16.13, 37.31], [4.13, 7.64, 37.29], [0.32, 10.1, 37.12], [2.52, 9.21, 36.57], [4.04, 4.05, 36.47], [0.23, 1.93, 36.41], [2.46, 0.86, 36.35], [4.04, 11.88, 36.26], [1.23, 4.27, 35.86], [5.26, 15.29, 35.77], [3.04, 14.22, 35.71], [1.23, 12.11, 35.65], [5.33, 6.94, 35.55], [3.14, 6.06, 35.0], [1.32, 8.52, 34.81], [4.04, 0.03, 34.8], [4.12, 8.55, 34.72], [2.58, 4.32, 34.72], [2.58, 12.74, 34.71], [1.24, 0.07, 34.7], [3.03, 2.54, 34.58], [5.26, 1.63, 34.0], [3.21, 11.26, 33.81], [5.35, 10.12, 33.76], [4.56, 13.65, 33.73], [4.5, 4.38, 33.39], [1.73, 13.56, 33.39], [1.7, 4.51, 33.19], [2.52, 7.73, 33.16], [0.24, 6.75, 33.21], [2.51, 16.23, 32.9], [0.48, 15.1, 31.74], [4.14, 0.86, 32.19], [5.44, 5.3, 32.2], [5.36, 13.49, 32.16], [1.26, 9.27, 32.1], [1.28, 0.93, 31.99], [4.11, 9.3, 32.09], [0.31, 11.79, 32.06], [2.6, 10.97, 31.21], [4.24, 6.01, 31.16], [0.35, 3.89, 31.02], [2.49, 2.58, 31.02], [3.97, 13.39, 31.09], [1.49, 6.36, 31.06], [5.37, 0.25, 30.45], [3.05, 15.85, 30.57], [1.44, 13.0, 29.99], [5.42, 8.79, 30.39], [3.33, 7.53, 29.05], [1.35, 10.21, 29.52], [4.1, 1.92, 29.59], [4.33, 10.56, 29.7], [2.33, 6.12, 29.49], [2.53, 14.46, 29.54], [1.19, 1.93, 29.42], [2.97, 4.43, 29.31], [5.39, 3.48, 28.98], [3.84, 13.94, 28.5], [0.14, 11.68, 28.56], [1.49, 15.23, 28.4], [1.0, 6.2, 28.39]], "relaxed_positions_A": [[5.62, 16.87, 7.29], [2.78, 2.8, 6.75], [2.8, 2.81, 9.52], [5.62, 2.8, 9.65], [2.79, 0.0, 9.65], [0.0, 0.0, 12.44], [2.81, 2.81, 12.44], [2.81, 2.81, 15.25], [0.0, 2.81, 15.25], [2.81, 0.0, 15.25], [0.0, 0.0, 18.07], [2.81, 2.81, 18.07], [2.81, 2.81, 20.88], [0.0, 2.81, 20.88], [2.81, 0.0, 20.88], [0.02, 16.74, 23.36], [2.71, 3.43, 23.74], [2.75, 2.79, 26.33], [5.57, 2.52, 26.01], [2.84, 0.25, 25.33], [5.62, 5.62, 7.29], [2.78, 8.43, 6.75], [2.8, 8.44, 9.52], [5.62, 8.42, 9.65], [2.79, 5.63, 9.65], [0.0, 5.63, 12.44], [2.81, 8.44, 12.44], [2.81, 8.44, 15.25], [0.0, 8.44, 15.25], [2.81, 5.63, 15.25], [0.0, 5.63, 18.07], [2.81, 8.44, 18.07], [2.81, 8.44, 20.88], [0.0, 8.44, 20.88], [2.81, 5.63, 20.88], [-0.0, 5.8, 23.56], [2.74, 8.51, 23.85], [2.75, 8.44, 26.83], [5.39, 9.31, 26.76], [3.56, 5.75, 26.34], [5.62, 11.25, 7.29], [2.78, 14.05, 6.75], [2.8, 14.07, 9.52], [5.62, 14.05, 9.65], [2.79, 11.25, 9.65], [0.0, 11.25, 12.44], [2.81, 14.06, 12.44], [2.81, 14.06, 15.25], [0.0, 14.06, 15.25], [2.81, 11.25, 15.25], [0.0, 11.25, 18.07], [2.81, 14.06, 18.07], [2.81, 14.06, 20.88], [0.0, 14.06, 20.88], [2.81, 11.25, 20.88], [5.64, 11.19, 23.58], [2.79, 13.53, 23.56], [2.8, 14.34, 26.2], [5.58, 14.0, 25.65], [2.52, 11.5, 26.69], [3.9, 8.54, 48.9], [4.38, 16.21, 49.23], [2.8, 2.41, 48.57], [1.02, 0.81, 48.69], [2.53, 10.94, 48.39], [0.43, 9.96, 47.85], [3.96, 12.5, 47.76], [5.28, 16.83, 47.93], [5.19, 8.33, 47.76], [1.44, 3.68, 47.62], [1.3, 12.51, 47.63], [4.07, 3.96, 47.69], [0.47, 6.94, 48.25], [2.6, 5.48, 46.95], [3.99, 1.12, 47.18], [0.05, 15.4, 46.94], [2.6, 14.1, 46.83], [4.27, 7.96, 46.23], [1.11, 0.86, 46.06], [5.34, 11.81, 46.26], [3.13, 10.37, 46.42], [1.38, 8.24, 46.02], [5.35, 3.38, 45.99], [3.08, 2.59, 45.24], [1.29, 5.03, 45.26], [4.07, 13.44, 45.24], [4.06, 5.11, 45.2], [2.53, 0.87, 45.05], [2.63, 9.05, 45.13], [1.28, 13.51, 45.13], [3.16, 16.03, 45.21], [5.28, 15.05, 44.4], [3.11, 7.67, 44.04], [5.31, 6.69, 44.15], [4.53, 9.93, 44.12], [4.59, 0.87, 43.94], [1.72, 10.04, 43.97], [1.78, 0.94, 43.45], [2.51, 4.25, 43.55], [0.31, 3.23, 43.43], [2.46, 12.78, 43.33], [0.22, 11.88, 42.71], [4.06, 14.34, 42.61], [5.4, 1.67, 42.59], [5.39, 10.1, 42.58], [1.31, 5.86, 42.59], [1.24, 14.39, 42.5], [4.14, 5.9, 42.48], [0.32, 8.36, 42.3], [2.52, 7.47, 41.75], [4.05, 2.31, 41.65], [0.23, 0.19, 41.6], [2.46, 16.0, 41.53], [4.04, 10.15, 41.44], [1.24, 2.53, 41.05], [5.26, 13.55, 40.95], [3.04, 12.48, 40.89], [1.23, 10.37, 40.84], [5.33, 5.2, 40.73], [3.14, 4.32, 40.19], [1.32, 6.78, 40.0], [4.05, 15.17, 39.99], [4.12, 6.82, 39.9], [2.58, 2.58, 39.91], [2.58, 11.0, 39.89], [1.24, 15.21, 39.88], [3.03, 0.8, 39.77], [5.28, 16.77, 39.16], [3.12, 9.45, 39.05], [5.33, 8.42, 38.94], [4.56, 11.66, 38.93], [4.57, 2.63, 38.75], [1.75, 11.78, 38.54], [1.75, 2.76, 38.35], [2.51, 5.98, 38.34], [0.31, 4.96, 38.23], [2.46, 14.51, 38.12], [0.22, 13.62, 37.51], [4.06, 16.08, 37.4], [5.4, 3.41, 37.39], [5.39, 11.84, 37.38], [1.31, 7.59, 37.39], [1.24, 16.12, 37.29], [4.14, 7.63, 37.27], [0.32, 10.1, 37.1], [2.52, 9.2, 36.55], [4.05, 4.04, 36.45], [0.23, 1.92, 36.39], [2.46, 0.85, 36.33], [4.04, 11.88, 36.24], [1.24, 4.27, 35.84], [5.26, 15.29, 35.75], [3.04, 14.22, 35.69], [1.23, 12.1, 35.63], [5.33, 6.93, 35.53], [3.14, 6.05, 34.98], [1.32, 8.51, 34.79], [4.05, 0.02, 34.78], [4.12, 8.55, 34.7], [2.58, 4.31, 34.7], [2.58, 12.73, 34.69], [1.24, 0.07, 34.68], [3.03, 2.53, 34.56], [5.27, 1.62, 33.97], [3.22, 11.25, 33.82], [5.34, 10.11, 33.73], [4.57, 13.64, 33.71], [4.52, 4.38, 33.35], [1.74, 13.55, 33.36], [1.71, 4.5, 33.17], [2.52, 7.73, 33.13], [0.26, 6.75, 33.19], [2.51, 16.23, 32.87], [0.47, 15.12, 31.75], [4.14, 0.86, 32.16], [5.44, 5.32, 32.18], [5.36, 13.49, 32.14], [1.26, 9.27, 32.07], [1.26, 0.94, 31.99], [4.1, 9.3, 32.06], [0.3, 11.79, 32.03], [2.58, 10.99, 31.18], [4.22, 6.06, 31.18], [0.34, 3.94, 30.97], [2.5, 2.6, 30.99], [3.95, 13.4, 31.09], [1.49, 6.38, 31.03], [5.39, 0.26, 30.42], [3.04, 15.87, 30.54], [1.42, 13.03, 29.98], [5.41, 8.8, 30.35], [3.33, 7.58, 29.08], [1.33, 10.24, 29.51], [4.11, 1.93, 29.59], [4.32, 10.59, 29.7], [2.37, 6.12, 29.49], [2.53, 14.46, 29.52], [1.19, 1.94, 29.43], [3.04, 4.43, 29.36], [5.37, 3.48, 28.93], [3.84, 13.93, 28.49], [0.12, 11.7, 28.52], [1.5, 15.23, 28.36], [1.07, 6.16, 28.35]], "largest_force_eV_per_A": 0.057}, "notes_on_the_results": {"warnings": ["The slab of CsPbCl₃ carries a field, by which its levels are put 0.15 eV higher at the interface than in its middle. The values are less sure for that.", "Bi₂MoO₆'s bare levels, and so the dipole, are those of its partly filled plane, and may be far from a real surface's. So may the line-up, where the crystals hardly bond.", "The joined cell has rearranged, moving an atom of Cl in CsPbCl₃ by 1.2 Å and an atom of O in Bi₂MoO₆ by 1.2 Å, and another search could end elsewhere.", "The comparison with measurements had no search of the whole zone, and took every spin–orbit shift from r²SCAN, so it doesn't test how the edges of CsPbCl₃ and Bi₂MoO₆ are found here."]}, "run_times": ["structure search with the learned potential PET-MAD and D3 (204 atoms): 828 s on 16 vCPUs (AMD EPYC).", "r²SCAN+rVV10 potentials and edges of a bulk crystal in our DFT code, 2 runs (5 to 36 atoms): 5 to 11 s each on 16 vCPUs (AMD EPYC).", "HSE06 band edges of a bulk crystal in our DFT code (5 atoms): 9 s on 16 vCPUs (AMD EPYC).", "HSE06 band edges of a bulk crystal in our DFT code (36 atoms): 47 s on 60 vCPUs (AMD EPYC).", "r²SCAN+rVV10 relaxation of a slab in our DFT code, 7 runs (60 to 204 atoms): 102 to 2,140 s each on 16 vCPUs (Intel Xeon).", "r²SCAN+rVV10 single point of a slab in our DFT code, 7 runs (60 to 204 atoms): 45 to 490 s each on 16 vCPUs (Intel Xeon).", "HSE06 band edges of CsPbCl₃, at listed points and over the zone, in our DFT code (5 atoms): 10 s on 16 vCPUs (AMD EPYC).", "HSE06 band edges of CsPbCl₃ over the zone, without and with spin–orbit coupling, each started from r²SCAN, in our DFT code (5 atoms): 109 s on 16 vCPUs (Intel Xeon).", "HSE06 band edges of Bi₂MoO₆, at listed points and over the zone, in our DFT code (36 atoms): 37 s on 16 vCPUs (AMD EPYC).", "HSE06 band edges of Bi₂MoO₆ over the zone, without and with spin–orbit coupling, each started from r²SCAN, in our DFT code (36 atoms): 466 s on 16 vCPUs (Intel Xeon)."]}